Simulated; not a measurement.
{"reaction": "SiH2IOCH3 + CH3OH → SiH2(OCH3)2 + HI", "what": "Protolysis in the gas: the CH3O of CH3OH takes the place of I on Si, and that leaves with its H.", "about": "One reaction of two uncharged molecules in the gas. The first is a precursor for atomic layer or chemical vapour deposition, a fragment of one or the product of its earlier exchanges, and the other a co-reactant, etchant, by-product or radical that it may meet. Such reactions run where doses overlap, and are only analogues of those on a surface. The reaction was listed by rule, so the same pair may react faster in another way, and its molecules may never have been made. Each is taken as a monomer, though some, such as BH3 and many of Al's, dimerise. Formulas show which atoms are joined, and no multiple bonds.", "method": {"program": "PySCF 2.15.1, in Gaussian basis sets with density fitting. Elements beyond Kr have scalar-relativistic core potentials, and lighter ones no relativity.", "search": "The learned potential OrbMol-v2 searched each molecule's shapes, conformers and spins. It sought the path from random guesses with the bonds half made, and by drawing the free molecules together, and followed each saddle down on both sides. Isomers of one complex are taken to interconvert freely.", "structures": "The lowest few forms of each molecule and the lowest path's saddles were relaxed in ωB97X-D3(BJ), in def2-TZVP with def2-SVP on C and H. So were that path's intermediates, and the reactants' complex and the deepest one where the potential binds them by over 34 kJ/mol, in one whole spin. That functional also gave the harmonic vibrations (by finite differences), the dipoles, the Mayer bond orders and the Hirshfeld charges, whose free atoms are spherical, spin-restricted Hartree–Fock ones.", "energies": "Single points on those structures in def2-TZVPD, with no counterpoise correction. ωB97M-V is the main method, and each molecule has the spin that is lowest in it. Open shells are unrestricted, and so is a singlet saddle, pair's complex or molecule with a partly filled d shell, where ωB97X-D3(BJ) finds that lower. Those states were tested for stability only in that functional, from which the others start. The d⁰ molecules of Cr, Ru and Os were tested too, unless a doubt says otherwise, but are taken as open shells only where all four functionals prefer that by 8 kJ/mol or more, since exact exchange favours it. Other singlet molecules are restricted and untested. r²SCAN has no exact exchange, and usually puts barriers too low. Spin–orbit coupling is left out, but for the levels of free O, OH and halogen atoms, which are from separate first-order PBE0 runs in our DFT code.", "CCSD(T)": "On restricted Hartree–Fock orbitals with a frozen core, in def2-TZVPP, plus MP2's change on going to def2-QZVPP. It isn't extrapolated to a complete basis. Transition metals' outer s and p shells, and the d shells of Ga to Br and In to I, are correlated in these valence bases with no counterpoise correction, which overbinds their saddles and complexes (by up to 26 kJ/mol, or 39%, in a few tests in MP2).", "thermal_terms": "Ideal gases at 1 bar, of rigid rotors with unscaled harmonic vibrations, each in one conformer. The entropy of modes under about 100 cm⁻¹ is damped by Grimme's formula. All the methods share these terms.", "rates": "Transition-state theory from the free reactants over each saddle, with Eckart's tunnelling. That is in series with their meeting, as hard spheres 5 Å across, and with the products' parting, by detailed balance with such a meeting (or for a single product, with its falling apart at kT/h). They're forward rates, in the limit of high pressure, with any complex in a steady state. An error of 10 kJ/mol changes one eightfold at 300 °C. The shared entropies' error can be tenfold too, and isn't in the spread."}, "known_errors": ["Against measurements on small molecules, ωB97M-V missed three of our five marks. Its reaction enthalpies are off by 7 kJ/mol on average (8%) in 27 cases with no transition metal, which passed, and by 20 (24%) in 14 with one, which missed. Its 16 rates of abstraction are off threefold on average, which passed. Its 12 other rates are off twentyfold, and their changes between like cases by 106%, which missed. The worst are its only two of transition metals: Ti(NMe2)4 with NH3 is ten million times too slow, for no known reason, and Fe(CO)4 with H2, which changes spin, 20,000 times too fast. Its 20 activation energies are off by 7 kJ/mol (42%), which missed. In that order CCSD(T), which lacks that Ti case, is off by 6%, 16%, elevenfold, eightfold and 21%. Four more cases have no calculated rate. Nearly all the rates are of silanes and germanes, and none is of Mo, W, Ru, Rh or Ir, nor of an exchange between centres, a silylation, an addition to an oxo or a transfer of O.", "In 47 random cases with a rate, most of them small, a separate search from other random starts gave one over ten times higher in 1 (2%), by 300,000 times, and over ten times lower in 2.", "DFT refines only the potential's lowest saddle for a stage, unless that fails. "], "molecules": {"SiH2IOCH3": {"spin": "singlet", "reacting_bonds": ["Si–I 2.43 Å, order 1.12"], "charges_e": ["Si +0.36"], "dipole_D": 1.57, "symmetry_number": 1}, "CH3OH": {"spin": "singlet", "reacting_bonds": ["H–O 0.96 Å, order 0.98"], "dipole_D": 1.78, "symmetry_number": 1}, "SiH2(OCH3)2": {"spin": "singlet", "reacting_bonds": ["Si–O 1.64 Å, order 1.16"], "charges_e": ["Si +0.44"], "dipole_D": 1.22, "symmetry_number": 2}, "HI": {"spin": "singlet", "reacting_bonds": ["H–I 1.61 Å, order 0.99"], "dipole_D": 0.51, "symmetry_number": 1}}, "reaction_enthalpy_at_298_K_kJ_mol": {"ωB97M-V": -28.6, "PW6B95-D3(BJ)": -23.0, "PBE0-D3(BJ)": -16.0, "r²SCAN-D4": -25.2, "CCSD(T)": -27.8, "range": "12.6 kJ/mol, 52% of their mean size", "signs": "agree"}, "of_which_zero_point_kJ_mol": -11.1, "reaction_entropy_at_298_K_J_mol_K": -22.5, "ωB97M-V_reaction_free_energy_at_1_bar_kJ_mol": {"100 °C": -19.8, "200 °C": -16.9, "300 °C": -13.9, "400 °C": -11.0}, "paths": [{"whole_spin": "singlet", "tries": 176, "path": "The lowest found. A lower one may exist.", "stages": [{"saddle_between": "the reactants' complex and the products' complex, by descents on the potential, whose saddle is like this one", "imaginary_mode_cm-1": "107i", "enthalpy_over_the_free_reactants_at_298_K_kJ_mol": {"ωB97M-V": 34.2, "PW6B95-D3(BJ)": 35.1, "PBE0-D3(BJ)": 33.8, "r²SCAN-D4": 31.5, "CCSD(T)": 37.3, "range": "5.8 kJ/mol, 17% of their mean size", "signs": "agree"}, "of_which_zero_point_kJ_mol": 7.2, "entropy_at_298_K_J_mol_K": -175.8, "parting": ["Si–I 2.71 Å, order 0.73", "H–O 0.98 Å, order 0.86"], "forming": ["Si–O 1.88 Å, order 0.63", "H–I 2.36 Å, order 0.15"], "charge_on_the_first_reactants_atoms_e": -0.28, "structure_Å": "C 0.00 0.00 0.00; H 0.62 0.69 0.60; H 0.65 -0.52 -0.72; H -0.44 -0.75 0.68; O -1.01 0.74 -0.66; Si -1.77 0.14 -2.02; H -2.93 -0.66 -1.55; H -0.63 -0.64 -2.57; I -2.67 0.18 -4.58; C -3.13 2.54 -1.03; H -3.48 3.52 -1.38; H -2.36 2.66 -0.26; H -3.96 1.93 -0.65; O -2.50 1.87 -2.15; H -3.03 1.88 -2.98"}]}], "rates": {"°C": [100, 200, 300, 400], "log10_rate_constant_cm3_per_molecule_and_s": {"ωB97M-V": [-20.4, -19.3, -18.5, -17.9], "PW6B95-D3(BJ)": [-20.6, -19.4, -18.6, -18.0], "PBE0-D3(BJ)": [-20.4, -19.2, -18.5, -17.9], "r²SCAN-D4": [-20.1, -19.0, -18.3, -17.7], "CCSD(T)": [-20.9, -19.6, -18.8, -18.2], "range": [0.8, 0.6, 0.5, 0.5]}, "ωB97M-V_log10_chance_per_collision": [-11.1, -10.0, -9.2, -8.7], "ωB97M-V_limited_at_300_°C_by": "a saddle", "ωB97M-V_tunnelling_factor_at_the_highest_saddle": [1.0, 1.0, 1.0, 1.0]}, "run_times": ["search over shapes, conformers and spins, with the learned potential OrbMol-v2, 4 runs (2 to 13 atoms): 7 to 36 s each on 4 vCPUs (AMD EPYC, Intel Xeon).", "ωB97X-D3(BJ) relaxations and vibrations, and single points in four functionals, in PySCF, 2 runs (9 to 13 atoms): 169 to 249 s each on 8 vCPUs (AMD EPYC, Intel Xeon).", "ωB97X-D3(BJ) relaxations and vibrations, and single points in four functionals, in PySCF, 2 runs (2 to 6 atoms): 11 to 31 s each on 4 vCPUs (AMD EPYC).", "search for a reaction's path, with the learned potential OrbMol-v2, 2 runs (15 atoms): 495 to 536 s each on 16 vCPUs (AMD EPYC).", "ωB97X-D3(BJ) saddle search and vibrations, and single points in four functionals, in PySCF (15 atoms): 422 s on 8 vCPUs (AMD EPYC).", "CCSD(T) in a triple-zeta basis, and MP2 in that and a quadruple-zeta one, in PySCF (15 atoms): 3,196 s on 16 vCPUs (AMD EPYC).", "CCSD(T) in a triple-zeta basis, and MP2 in that and a quadruple-zeta one, in PySCF, 2 runs (9 to 13 atoms): 220 to 562 s each on 8 vCPUs (AMD EPYC).", "CCSD(T) in a triple-zeta basis, and MP2 in that and a quadruple-zeta one, in PySCF, 2 runs (2 to 6 atoms): 5 to 21 s each on 4 vCPUs (AMD EPYC)."]}